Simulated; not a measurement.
{"series": "Covers on the 0.78 nm (111) film of RuAl (CsCl type) with both faces ending in Al", "what_changes": "the element on its upper face, at 6.5 atoms per nm²", "about": "These values are gathered from the members' own records, and the series may have further members that aren't given here. A pair of members is compared in the methods that have both. The methods disagree on it if two put it in opposite orders, each by more than any stated margin, and it's otherwise too close to tell if one is within that margin. Signs are counted likewise. A percentage is null where the mean size is within the margin. Agreement between methods doesn't show that they're right.", "quantities": [{"quantity": "the change in the ballistic conductance along [10-1], in % of the bare film's", "methods_and_checks": ["Plane-wave DFT in VASP, for perfect, free-standing cuts through the crystal, relaxed in r²SCAN, and scaled to each other method's lattice. The cover has one atom in each repeat of the bare film, or 6.5 per nm². It's perfectly ordered, so it changes the bands but scatters nothing. Its atoms lie 4.2 Å apart, in rows that are 3.7 Å apart and run at 0° to [10-1] and 90° to [1-21]. Sizes are nominal. The ballistic conductance counts the open channels at 300 K, and isn't a resistivity. It hasn't been checked against measurements."], "members": [{"member": "Cl", "r²SCAN": 31.0, "PBEsol": 24.0, "RPBE": 25.0}, {"member": "F", "r²SCAN": 15.0, "PBEsol": 8.0, "RPBE": 9.0}, {"member": "H", "r²SCAN": 22.0, "PBEsol": 16.0, "RPBE": 16.0}, {"member": "N", "note": "In r²SCAN the cover is unstable to its molecules at this coverage.", "r²SCAN": -9.0, "PBEsol": -10.0, "RPBE": -11.0}, {"member": "O", "r²SCAN": -11.0, "PBEsol": -17.0, "RPBE": -16.0}], "agreement": {"margin": 3.0, "all methods": {"on_each_member's_sign": {"agree": 5, "disagree": 0}, "on_each_pair's_order": {"agree": 9, "disagree": 0, "too_close_to_tell": 1}}, "PBEsol against r²SCAN": {"on_each_member's_sign": {"agree": 5, "disagree": 0}, "on_each_pair's_order": {"agree": 9, "disagree": 0, "too_close_to_tell": 1}, "mean_difference": -5.4, "mean_absolute_difference_as_percent_of_the_mean_size": 30.7, "mean_absolute_difference_in_changes_between_members_as_percent_of_their_mean_size": 11.3}, "RPBE against r²SCAN": {"on_each_member's_sign": {"agree": 5, "disagree": 0}, "on_each_pair's_order": {"agree": 9, "disagree": 0, "too_close_to_tell": 1}, "mean_difference": -5.0, "mean_absolute_difference_as_percent_of_the_mean_size": 28.4, "mean_absolute_difference_in_changes_between_members_as_percent_of_their_mean_size": 7.8}}}, {"quantity": "the change in the ballistic conductance along [1-21], in % of the bare film's", "methods_and_checks": ["Plane-wave DFT in VASP, for perfect, free-standing cuts through the crystal, relaxed in r²SCAN, and scaled to each other method's lattice. The cover has one atom in each repeat of the bare film, or 6.5 per nm². It's perfectly ordered, so it changes the bands but scatters nothing. Its atoms lie 4.2 Å apart, in rows that are 3.7 Å apart and run at 0° to [10-1] and 90° to [1-21]. Sizes are nominal. The ballistic conductance counts the open channels at 300 K, and isn't a resistivity. It hasn't been checked against measurements."], "members": [{"member": "Cl", "r²SCAN": 5.0, "PBEsol": -1.0, "RPBE": 1.0}, {"member": "F", "r²SCAN": 24.0, "PBEsol": 16.0, "RPBE": 17.0}, {"member": "H", "r²SCAN": 19.0, "PBEsol": 12.0, "RPBE": 13.0}, {"member": "N", "note": "In r²SCAN the cover is unstable to its molecules at this coverage.", "r²SCAN": -12.0, "PBEsol": -15.0, "RPBE": -16.0}, {"member": "O", "r²SCAN": 13.0, "PBEsol": 4.0, "RPBE": 6.0}], "agreement": {"margin": 3.0, "all methods": {"on_each_member's_sign": {"agree": 4, "disagree": 0, "too_close_to_tell": 1}, "on_each_pair's_order": {"agree": 10, "disagree": 0}}, "PBEsol against r²SCAN": {"on_each_member's_sign": {"agree": 4, "disagree": 0, "too_close_to_tell": 1}, "on_each_pair's_order": {"agree": 10, "disagree": 0}, "mean_difference": -6.6, "mean_absolute_difference_as_percent_of_the_mean_size": 45.2, "mean_absolute_difference_in_changes_between_members_as_percent_of_their_mean_size": 16.3}, "RPBE against r²SCAN": {"on_each_member's_sign": {"agree": 4, "disagree": 0, "too_close_to_tell": 1}, "on_each_pair's_order": {"agree": 10, "disagree": 0}, "mean_difference": -5.6, "mean_absolute_difference_as_percent_of_the_mean_size": 38.4, "mean_absolute_difference_in_changes_between_members_as_percent_of_their_mean_size": 10.5}}}]}